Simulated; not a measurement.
{"material": "Im-3m Mo(100) on P2₁ HfZrO₄(001) [ferroelectric hafnia (100)]", "family": "metals on semiconductors and insulators", "design": {"substrate": "HfZrO4 P2_1", "film": "Mo", "fit": 1}, "method": "One abrupt interface between two stoichiometric slabs in vacuum, at 0 K, with the film strained to the substrate. Indices are on the axes of each space group's standard setting. Each crystal was relaxed beforehand in r²SCAN+rVV10 in VASP. The learned potential PET-MAD ranked its faces and endings, and with D3 chose the arrangement, and but for magnetic metals and some other magnets set the film's thinning and inner displacements and each slab's far face, which DFT holds as they are. r²SCAN+rVV10 in our DFT code (PAW, 480 eV, dipole correction) relaxed up to 6 Å on each side of the interface, and the same atoms of each slab alone, for up to three pairs of endings. The values are those of the pair with the highest work of separation less the cost of its two cuts, which is the potential's less what the bare slabs gain in DFT. Band edges are those of the unstrained bulk crystals in HSE06, plus any spin–orbit shift from r²SCAN in VASP, lined up by the atoms' potentials in each slab's middle, and followed to the interface along any field there.", "check_against_measurements": {"summary": "The barriers were compared with published measurements on 249 pairs, whatever face was measured and with a pair's two barriers related by its measured gap, and were 0.45 eV off for electrons and 0.53 for holes (root mean square), with the largest misses on wide gaps. Their differences between two substrates under one metal beat predicting none, though for electrons only narrowly without the gaps of over 5 eV, but those between two metals on one substrate didn't: they were 0.44 eV off against 0.38, though 70% of those measured at 0.2 eV or more had the right sign. The works were compared with those of 62 pairs, mostly from liquid drops on ceramics or glass and then raised by 28% (the median by which the solid metals' calculated surface energies exceed their liquids' measured surface tensions), and were 0.76 J/m² too high on average, most of all on nitrides, SiC and diamond, and their differences were worse than predicting none (1.04 against 0.54 J/m²). The dipole is unchecked. Where two metals' barriers were calculated to differ by 0.65 eV or more, the measured difference was typically a third of that, so a ranking of metals is the calculation's, and may not hold in real contacts. The 25 electron barriers that were calculated at 0.6 eV or less, with 1.5 eV or more for holes, were 0.5 eV too low on average. About a fifth of the library was added after this comparison: most of its magnets, ordered alloys and semimetals, every crystal of over 24 atoms, and those with Pr, Nd or a noble gas. Eleven electron barriers with those metals, seven of them Cr's, were then 0.77 eV off, or 0.43 without Cr on BN, which was 2.2 eV too low. Three more were stopped unfinished.", "properties": {"electron barrier": {"bar": "missed, with an error in a change of substrate of 0.63 eV, against a bar of 0.40 and 1.31 for predicting no change", "least_change_taken_as_resolved": "0.65 eV"}, "hole barrier": {"bar": "missed, with an error in a change of substrate of 0.80 eV, against a bar of 0.40 and 1.71 for predicting no change", "least_change_taken_as_resolved": "0.8 eV"}}, "failed": {"a barrier's change between two metals on one substrate": "an error of 0.44 eV, against a bar of 0.40 and 0.38 for predicting no change", "work of separation": "an error in a change of 1.04 J/m², against a bar of 0.45 and 0.54 for predicting no change"}}, "known_limit": "Against measurements of liquid metals on crystals with a gap, this method's works of separation did worse than predicting no change. They are those of ideal, clean faces, and can be many times the measured ones, above all on diamond, SiC and nitrides.", "warnings": ["Under this face, HfZrO₄'s ordered cell has planes with unlike shares of Hf and Zr, where a random alloy's are alike. So its bare levels and the values belong to this ordering and ending, and needn't be the alloy's.", "HfZrO₄ is a small ordered cell, which stands for a crystal whose mixed atoms are usually disordered. Its gap and band edges may differ from a random one's by a few tenths of an eV.", "Nothing tests how far the two crystals would react in time, or whether this interface could be grown. Other faces, endings or oxygen contents can give very different values."], "caution": "Some of these results are doubtful; see the notes after them.", "substrate": {"formula": "HfZrO4", "space_group": "P2_1", "lattice_lengths_A": [5.039, 5.06, 5.247], "face": "(001)", "cells_in_the_ending": 1, "outer_planes_before_relaxing": "O, O at 0.5 Å, Zr at 1.1 Å, Zr at 1.4 Å (the cut goes through a plane of O₂, and leaves it partly filled, with O)", "on_the_relaxed_bare_face": "each element's outermost atom lies at a depth of 0.0 Å for O, 1.0 Å for Zr and 3.5 Å for Hf", "hse06_gap_eV": 5.72, "r2scan_rvv10_gap_without_spin_orbit_coupling_eV": 4.6, "spin_orbit_coupling_included": true, "bare_ionisation_energy_eV": 8.58, "bare_electron_affinity_eV": 2.86}, "film": {"formula": "Mo", "space_group": "Im-3m", "lattice_lengths_A": [3.149, 3.149, 3.149], "face": "(100)", "cells_in_the_ending": 1, "outer_planes_before_relaxing": "Mo, Mo at 1.6 Å", "note": "The lattice lengths are the unstrained crystal's, and the bare levels the strained film's.", "bare_work_function_eV": 3.88}, "fit": "5 cells of Mo(100) on 2 of HfZrO₄(001), with [012] along [110], in 51.0 Å² and 136 atoms; the film is strained by +1.6% and +1.2% in the plane and −0.8% along its normal", "values": {"electron_barrier_eV": 1.67, "hole_barrier_eV": 4.05, "work_of_separation_J_per_m2": 2.43, "shortest_distance_across_A": 1.99, "interface_dipole_eV": -0.65}, "standard_errors": {}, "definitions": {"electron_barrier_eV": "The substrate's conduction edge less the Fermi level.", "hole_barrier_eV": "The Fermi level less the substrate's valence edge.", "work_of_separation_J_per_m2": "The energy to part the interface into two relaxed slabs, with the film still strained.", "shortest_distance_across_A": "The shortest distance between an atom of the substrate and one of the film.", "interface_dipole_eV": "How far joining raises the film's levels against the substrate's, from where a common vacuum level puts them."}, "search": ["the learned potential PET-MAD, with D3's dispersion, relaxed 32 placings of 2 pairs of endings, and has a work of separation of 2.48 J/m² for this one", "HfZrO₄ ends, before relaxing and in one cell of its face, in O, O at 0.5 Å, Zr at 1.1 Å, Zr at 1.4 Å (the cut goes through a plane of O₂, and leaves it partly filled, with O)", "HfZrO₄'s indices are on its ordered cell's axes, and its (001) is the (100) face of its parent ferroelectric hafnia"], "other_endings": ["in the same DFT with HfZrO₄ ending in O, O at 0.5 Å, Hf at 1.0 Å, Hf at 1.4 Å (the cut goes through a plane of O₂, and leaves it partly filled, with O), which ranks 0.10 J/m² behind: electron barrier 1.26 eV, hole barrier 4.46 eV, dipole −0.39 eV and work of separation 2.34 J/m², with a bare ionisation energy of 8.73 eV for HfZrO₄ and Mo–O nearest across (its joined cell's furthest atom, of O, moved 0.79 Å)"], "bonding": "shortest distance across 1.99 Å (Mo–O, the film's atom first); contacts within 1.17 times their covalent radii and 0.7 Å of both atoms' shortest: Mo–O 9.8 per nm² at 1.99–2.23 Å", "structure": {"cell_A": [[5.039, 5.06, 0.0], [-5.039, 5.06, 0.0], [0.0, 0.0, 46.08]], "symbols": "O O Hf Hf O O O O Zr Zr O O O O Hf Hf O O O O Zr Zr O O O O Hf Hf O O O O Zr Zr O O O O Hf Hf O O O O Zr Zr O O O O Hf Hf O O O O Zr Zr O O O O Hf Hf O O O O Zr Zr O O O O Hf Hf O O O O Zr Zr O O O O Hf Hf O O O O Zr Zr O O Mo Mo Mo Mo Mo Mo Mo Mo Mo Mo Mo Mo Mo Mo Mo Mo Mo Mo Mo Mo Mo Mo Mo Mo Mo Mo Mo Mo Mo Mo Mo Mo Mo Mo Mo Mo Mo Mo Mo Mo", "substrate_atoms": 96, "positions_from_the_learned_potential_A": [[0.01, 6.28, 6.62], [2.49, 3.9, 6.81], [1.21, 2.5, 7.55], [3.81, 5.09, 7.73], [-2.33, 6.63, 8.42], [0.1, 3.77, 8.66], [0.1, 1.25, 9.2], [2.78, 4.21, 9.55], [-1.21, 7.57, 10.16], [1.19, 5.07, 10.45], [-2.87, 6.83, 11.04], [-0.18, 8.85, 11.48], [-0.2, 6.32, 11.78], [2.17, 4.34, 12.26], [1.16, 2.52, 12.78], [3.87, 5.05, 13.12], [-2.18, 6.87, 13.64], [0.2, 3.78, 14.16], [0.19, 1.25, 14.33], [2.89, 4.36, 14.88], [-1.18, 7.57, 15.41], [1.18, 5.04, 15.74], [-2.9, 6.89, 16.27], [-0.2, 8.84, 16.81], [-0.21, 6.31, 16.98], [2.17, 4.34, 17.5], [1.16, 2.52, 18.03], [3.87, 5.05, 18.36], [-2.18, 6.87, 18.88], [0.2, 3.78, 19.41], [0.19, 1.25, 19.58], [2.9, 4.36, 20.12], [-1.18, 7.57, 20.65], [1.18, 5.04, 20.98], [-2.9, 6.89, 21.51], [-0.16, 8.86, 22.03], [-0.23, 6.32, 22.26], [2.25, 4.29, 22.76], [1.18, 2.51, 23.24], [3.84, 5.12, 23.63], [-2.22, 6.85, 24.25], [0.34, 3.86, 24.55], [0.22, 1.3, 24.88], [2.97, 4.43, 25.62], [-1.3, 7.65, 25.96], [1.76, 6.06, 26.13], [1.8, 1.9, 26.79], [0.66, 8.06, 26.82], [0.01, 1.22, 6.62], [-2.55, 3.9, 6.81], [1.21, 7.56, 7.55], [-1.23, 5.09, 7.73], [2.71, 6.63, 8.42], [0.1, 8.83, 8.66], [0.1, 6.31, 9.2], [-2.26, 4.21, 9.55], [-1.21, 2.51, 10.16], [-3.85, 5.07, 10.45], [2.17, 6.83, 11.04], [-0.18, 3.79, 11.48], [-0.2, 1.26, 11.78], [-2.87, 4.34, 12.26], [1.16, 7.58, 12.78], [-1.17, 5.05, 13.12], [2.86, 6.87, 13.64], [0.2, 8.84, 14.16], [0.19, 6.31, 14.33], [-2.15, 4.36, 14.88], [-1.18, 2.51, 15.41], [-3.86, 5.04, 15.74], [2.14, 6.89, 16.27], [-0.2, 3.78, 16.81], [-0.21, 1.25, 16.98], [-2.87, 4.34, 17.5], [1.16, 7.58, 18.03], [-1.17, 5.05, 18.36], [2.86, 6.87, 18.88], [0.2, 8.84, 19.41], [0.19, 6.31, 19.58], [-2.14, 4.36, 20.12], [-1.18, 2.51, 20.65], [-3.86, 5.04, 20.98], [2.14, 6.89, 21.51], [-0.17, 3.79, 22.06], [-0.24, 1.27, 22.26], [-2.82, 4.32, 22.86], [1.11, 7.61, 23.23], [-1.11, 5.05, 23.67], [2.62, 6.7, 24.28], [0.12, 8.9, 24.58], [0.13, 6.42, 24.9], [-1.86, 4.46, 25.63], [-0.08, 2.95, 26.31], [-3.71, 4.93, 26.04], [-1.7, 1.96, 26.92], [0.75, 4.63, 27.27], [1.36, 6.26, 39.46], [0.35, 8.29, 38.14], [1.35, 6.26, 36.49], [0.35, 8.28, 34.98], [1.35, 6.26, 33.38], [0.35, 8.29, 31.88], [1.35, 6.27, 30.25], [0.4, 8.33, 28.81], [4.39, 5.25, 39.46], [-1.67, 2.21, 38.14], [4.38, 5.25, 36.49], [-1.67, 2.21, 34.98], [4.38, 5.24, 33.38], [-1.67, 2.21, 31.92], [4.38, 5.23, 30.23], [-1.67, 2.15, 28.92], [0.36, 3.23, 39.46], [-0.66, 5.25, 38.14], [0.35, 3.23, 36.49], [-0.66, 5.25, 34.98], [0.35, 3.22, 33.38], [-0.67, 5.26, 31.86], [0.33, 3.19, 30.26], [-0.57, 5.19, 28.82], [-1.66, 7.28, 39.46], [2.36, 4.24, 38.14], [-1.67, 7.27, 36.49], [2.36, 4.24, 34.98], [-1.67, 7.27, 33.37], [2.37, 4.22, 31.87], [-1.64, 7.28, 30.17], [2.24, 4.24, 28.86], [-2.67, 4.24, 39.46], [-3.68, 6.26, 38.14], [-2.68, 4.24, 36.49], [-3.69, 6.26, 34.98], [-2.68, 4.24, 33.38], [-3.68, 6.25, 31.87], [-2.67, 4.25, 30.22], [-3.59, 6.28, 28.78]], "relaxed_positions_A": [[0.01, 6.28, 6.62], [2.49, 3.9, 6.81], [1.21, 2.5, 7.55], [3.81, 5.09, 7.73], [-2.33, 6.63, 8.42], [0.1, 3.77, 8.66], [0.1, 1.25, 9.2], [2.78, 4.21, 9.55], [-1.21, 7.57, 10.16], [1.19, 5.07, 10.45], [-2.87, 6.83, 11.04], [-0.18, 8.85, 11.48], [-0.2, 6.32, 11.78], [2.17, 4.34, 12.26], [1.16, 2.52, 12.78], [3.87, 5.05, 13.12], [-2.18, 6.87, 13.64], [0.2, 3.78, 14.16], [0.19, 1.25, 14.33], [2.89, 4.36, 14.88], [-1.18, 7.57, 15.41], [1.18, 5.04, 15.74], [-2.9, 6.89, 16.27], [-0.2, 8.84, 16.81], [-0.21, 6.31, 16.98], [2.17, 4.34, 17.5], [1.16, 2.52, 18.03], [3.87, 5.05, 18.36], [-2.18, 6.87, 18.88], [0.2, 3.78, 19.41], [0.19, 1.25, 19.58], [2.9, 4.36, 20.12], [-1.18, 7.57, 20.65], [1.18, 5.04, 20.98], [-2.9, 6.89, 21.51], [-0.16, 8.85, 21.98], [-0.23, 6.31, 22.25], [2.24, 4.3, 22.73], [1.16, 2.51, 23.24], [3.8, 5.17, 23.66], [-2.24, 6.86, 24.25], [0.32, 3.87, 24.52], [0.22, 1.31, 24.86], [2.94, 4.47, 25.56], [-1.3, 7.71, 25.94], [1.72, 6.11, 26.18], [1.81, 1.92, 26.8], [0.71, 8.09, 26.75], [0.01, 1.22, 6.62], [-2.55, 3.9, 6.81], [1.21, 7.56, 7.55], [-1.23, 5.09, 7.73], [2.71, 6.63, 8.42], [0.1, 8.83, 8.66], [0.1, 6.31, 9.2], [-2.26, 4.21, 9.55], [-1.21, 2.51, 10.16], [-3.85, 5.07, 10.45], [2.17, 6.83, 11.04], [-0.18, 3.79, 11.48], [-0.2, 1.26, 11.78], [-2.87, 4.34, 12.26], [1.16, 7.58, 12.78], [-1.17, 5.05, 13.12], [2.86, 6.87, 13.64], [0.2, 8.84, 14.16], [0.19, 6.31, 14.33], [-2.15, 4.36, 14.88], [-1.18, 2.51, 15.41], [-3.86, 5.04, 15.74], [2.14, 6.89, 16.27], [-0.2, 3.78, 16.81], [-0.21, 1.25, 16.98], [-2.87, 4.34, 17.5], [1.16, 7.58, 18.03], [-1.17, 5.05, 18.36], [2.86, 6.87, 18.88], [0.2, 8.84, 19.41], [0.19, 6.31, 19.58], [-2.14, 4.36, 20.12], [-1.18, 2.51, 20.65], [-3.86, 5.04, 20.98], [2.14, 6.89, 21.51], [-0.19, 3.79, 22.03], [-0.24, 1.26, 22.24], [-2.84, 4.35, 22.85], [1.09, 7.62, 23.24], [-1.13, 5.07, 23.69], [2.6, 6.76, 24.28], [0.1, 8.92, 24.54], [0.11, 6.43, 24.89], [-1.84, 4.48, 25.65], [-0.07, 2.97, 26.3], [-3.71, 4.95, 26.04], [-1.67, 1.95, 26.88], [0.81, 4.6, 27.25], [1.36, 6.24, 39.41], [0.35, 8.26, 38.09], [1.35, 6.23, 36.44], [0.34, 8.26, 34.93], [1.35, 6.23, 33.31], [0.34, 8.26, 31.82], [1.34, 6.26, 30.19], [0.35, 8.35, 28.75], [4.39, 5.22, 39.41], [-1.67, 2.18, 38.09], [4.38, 5.22, 36.44], [-1.67, 2.18, 34.93], [4.38, 5.21, 33.31], [-1.68, 2.18, 31.87], [4.36, 5.22, 30.19], [-1.67, 2.13, 28.86], [0.35, 3.2, 39.41], [-0.66, 5.22, 38.09], [0.35, 3.2, 36.44], [-0.66, 5.22, 34.93], [0.35, 3.19, 33.32], [-0.66, 5.21, 31.83], [0.34, 3.16, 30.22], [-0.55, 5.16, 28.78], [-1.66, 7.25, 39.41], [2.36, 4.21, 38.09], [-1.67, 7.25, 36.44], [2.36, 4.21, 34.93], [-1.67, 7.24, 33.3], [2.36, 4.2, 31.82], [-1.65, 7.25, 30.15], [2.34, 4.16, 28.81], [-2.67, 4.21, 39.41], [-3.68, 6.23, 38.09], [-2.68, 4.21, 36.44], [-3.69, 6.23, 34.93], [-2.68, 4.21, 33.31], [-3.68, 6.23, 31.83], [-2.67, 4.22, 30.16], [-3.63, 6.25, 28.78]], "largest_force_eV_per_A": 0.071}, "notes_on_the_results": {"warnings": ["HfZrO₄'s bare levels, and so the dipole, are those of its partly filled plane, and may be far from a real surface's. So may the line-up, where the crystals hardly bond.", "The joined cell has rearranged, moving an atom of O in HfZrO₄ by 1.3 Å, and another search could end elsewhere."]}, "run_times": ["structure search with the learned potential PET-MAD and D3 (136 atoms): 332 s on 16 vCPUs (AMD EPYC).", "r²SCAN+rVV10 potentials and edges of a bulk crystal in our DFT code (12 atoms): 9 s on 16 vCPUs (AMD EPYC).", "HSE06 band edges of a bulk crystal in our DFT code (12 atoms): 15 s on 16 vCPUs (Intel Xeon).", "r²SCAN+rVV10 relaxation of a slab in our DFT code, 5 runs (40 to 136 atoms): 39 to 652 s each on 16 vCPUs (AMD EPYC, Intel Xeon).", "r²SCAN+rVV10 single point of a slab in our DFT code, 2 runs (136 atoms): 274 to 316 s each on 60 vCPUs (Intel Xeon).", "r²SCAN+rVV10 single point of a slab in our DFT code, 3 runs (40 to 96 atoms): 88 to 204 s each on 16 vCPUs (AMD EPYC, Intel Xeon)."]}